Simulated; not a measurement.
{"series": "Adsorption of ammonia and the methylamines on hydroxylated α-Al₂O₃(0001), with 15.3 bridging OH per nm²", "what_changes": "the number of methyl groups", "about": "These values are gathered from the members' own records, and the series may have further members that aren't given here. A pair of members is compared in the methods that have both. The methods disagree on it if two put it in opposite orders, each by more than any stated margin, and it's otherwise too close to tell if one is within that margin. Signs are counted likewise. A percentage is null where the mean size is within the margin. Agreement between methods doesn't show that they're right.", "quantities": [{"quantity": "adsorption energy, in eV", "methods_and_checks": ["Plane-wave PAW DFT, with one adsorbate in a periodic slab's cell. A learned potential proposed the poses, r²SCAN+rVV10 relaxed the best, and the other functionals took its lowest structure, which they relaxed again on metals and left as it was elsewhere, so another form may be lower in them. Each value is for the lowest structure found in which the adsorbate stays whole, counted from the clean slab and the free adsorbate, and is negative for binding. A member that reacted in every start, or in effect in its lowest structure, is missing. Reactions weren't searched for and no barrier was calculated, so a member with no remark on a lower product may be only metastable too. Members can also differ in their cell, as each one's coverage shows, and unlike surfaces in their slab's thickness and in how fully they're ended."], "members": [{"member": "NH3", "note": "0.7 per nm²; hydrogen-bonded; its class is unchecked against measurements", "r²SCAN+rVV10": -0.54, "rev-vdW-DF2": -0.51, "RPBE-D3": -0.52, "HSE06-D3": -0.56, "ωB97M-V": -0.47}, {"member": "MeNH2", "note": "0.7 per nm²; hydrogen-bonded; its class is unchecked against measurements", "r²SCAN+rVV10": -0.57, "rev-vdW-DF2": -0.54, "RPBE-D3": -0.56, "HSE06-D3": -0.58, "ωB97M-V": -0.56}, {"member": "HNMe2", "note": "0.7 per nm²; hydrogen-bonded; its class is unchecked against measurements", "r²SCAN+rVV10": -0.63, "rev-vdW-DF2": -0.6, "RPBE-D3": -0.63, "HSE06-D3": -0.65, "ωB97M-V": -0.62}, {"member": "NMe3", "note": "0.7 per nm²; hydrogen-bonded; its class is unchecked against measurements", "r²SCAN+rVV10": -0.65, "rev-vdW-DF2": -0.61, "RPBE-D3": -0.66, "HSE06-D3": -0.67, "ωB97M-V": -0.66}], "agreement": {"margin": 0.05, "all methods": {"on_each_member's_sign": {"agree": 4, "disagree": 0}, "on_each_pair's_order": {"agree": 4, "disagree": 0, "too_close_to_tell": 2}}, "rev-vdW-DF2 against r²SCAN+rVV10": {"on_each_member's_sign": {"agree": 4, "disagree": 0}, "on_each_pair's_order": {"agree": 4, "disagree": 0, "too_close_to_tell": 2}, "mean_difference": 0.0325, "mean_absolute_difference_as_percent_of_the_mean_size": 5.4, "mean_absolute_difference_in_changes_between_members_as_percent_of_their_mean_size": 7.7}, "RPBE-D3 against r²SCAN+rVV10": {"on_each_member's_sign": {"agree": 4, "disagree": 0}, "on_each_pair's_order": {"agree": 4, "disagree": 0, "too_close_to_tell": 2}, "mean_difference": 0.005, "mean_absolute_difference_as_percent_of_the_mean_size": 1.7, "mean_absolute_difference_in_changes_between_members_as_percent_of_their_mean_size": 25.6}, "HSE06-D3 against r²SCAN+rVV10": {"on_each_member's_sign": {"agree": 4, "disagree": 0}, "on_each_pair's_order": {"agree": 4, "disagree": 0, "too_close_to_tell": 2}, "mean_difference": -0.0175, "mean_absolute_difference_as_percent_of_the_mean_size": 2.9, "mean_absolute_difference_in_changes_between_members_as_percent_of_their_mean_size": 7.7}, "ωB97M-V against r²SCAN+rVV10": {"on_each_member's_sign": {"agree": 4, "disagree": 0}, "on_each_pair's_order": {"agree": 4, "disagree": 0, "too_close_to_tell": 2}, "mean_difference": 0.02, "mean_absolute_difference_as_percent_of_the_mean_size": 4.2, "mean_absolute_difference_in_changes_between_members_as_percent_of_their_mean_size": 61.5}}}]}